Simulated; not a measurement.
{"reaction": "Co(Me-amd)2 + HI → Co(Me-amd)I + HMe-amd", "what": "Protolysis in the gas: the I of HI takes the place of Me-amd on Co, and that leaves with its H.", "abbreviations": {"HMe-amd": "N,N'-dimethylacetamidine, C4H10N2", "Me-amd": "N,N'-dimethylacetamidinate, C4H9N2"}, "about": "One reaction of two uncharged molecules in the gas. The first is a precursor for atomic layer or chemical vapour deposition, a fragment of one or the product of its earlier exchanges, and the other a co-reactant, etchant, by-product or radical that it may meet. Such reactions run where doses overlap, and are only analogues of those on a surface. The reaction was listed by rule, so the same pair may react faster in another way, and its molecules may never have been made. Each is taken as a monomer, though some, such as BH3 and many of Al's, dimerise. Formulas show which atoms are joined, and no multiple bonds.", "method": {"program": "PySCF 2.15.1, in Gaussian basis sets with density fitting. Elements beyond Kr have scalar-relativistic core potentials, and lighter ones no relativity.", "search": "The learned potential OrbMol-v2 searched each molecule's shapes, conformers and spins. It sought the path from random guesses with the bonds half made, and by drawing the free molecules together, and followed each saddle down on both sides. Isomers of one complex are taken to interconvert freely.", "structures": "The lowest few forms of each molecule and the lowest path's saddles were relaxed in ωB97X-D3(BJ), in def2-TZVP with def2-SVP on C and H. So were that path's intermediates, and the reactants' complex and the deepest one where the potential binds them by over 34 kJ/mol, in one whole spin. That functional also gave the harmonic vibrations (by finite differences), the dipoles, the Mayer bond orders and the Hirshfeld charges, whose free atoms are spherical, spin-restricted Hartree–Fock ones.", "energies": "Single points on those structures in def2-TZVPD, with no counterpoise correction. ωB97M-V is the main method, and each molecule has the spin that is lowest in it. Open shells are unrestricted, and so is a singlet saddle, pair's complex or molecule with a partly filled d shell, where ωB97X-D3(BJ) finds that lower. Those states were tested for stability only in that functional, from which the others start. The d⁰ molecules of Cr, Ru and Os were tested too, unless a doubt says otherwise, but are taken as open shells only where all four functionals prefer that by 8 kJ/mol or more, since exact exchange favours it. Other singlet molecules are restricted and untested. r²SCAN has no exact exchange, and usually puts barriers too low. Spin–orbit coupling is left out, but for the levels of free O, OH and halogen atoms, which are from separate first-order PBE0 runs in our DFT code.", "thermal_terms": "Ideal gases at 1 bar, of rigid rotors with unscaled harmonic vibrations, each in one conformer. The entropy of modes under about 100 cm⁻¹ is damped by Grimme's formula. All the methods share these terms.", "rates": "Transition-state theory from the free reactants over each saddle, with Eckart's tunnelling. That is in series with their meeting, as hard spheres 5 Å across, and with the products' parting, by detailed balance with such a meeting (or for a single product, with its falling apart at kT/h). They're forward rates, in the limit of high pressure, with any complex in a steady state. An error of 10 kJ/mol changes one eightfold at 300 °C. The shared entropies' error can be tenfold too, and isn't in the spread."}, "known_errors": ["Against measurements on small molecules, ωB97M-V missed three of our five marks. Its reaction enthalpies are off by 7 kJ/mol on average (8%) in 27 cases with no transition metal, which passed, and by 20 (24%) in 14 with one, which missed. Its 16 rates of abstraction are off threefold on average, which passed. Its 12 other rates are off twentyfold, and their changes between like cases by 106%, which missed. The worst are its only two of transition metals: Ti(NMe2)4 with NH3 is ten million times too slow, for no known reason, and Fe(CO)4 with H2, which changes spin, 20,000 times too fast. Its 20 activation energies are off by 7 kJ/mol (42%), which missed. In that order CCSD(T), which lacks that Ti case, is off by 6%, 16%, elevenfold, eightfold and 21%. Four more cases have no calculated rate. Nearly all the rates are of silanes and germanes, and none is of Mo, W, Ru, Rh or Ir, nor of an exchange between centres, a silylation, an addition to an oxo or a transfer of O.", "In 47 random cases with a rate, most of them small, a separate search from other random starts gave one over ten times higher in 1 (2%), by 300,000 times, and over ten times lower in 2.", "DFT refines only the potential's lowest saddle for a stage, unless that fails. "], "molecules": {"Co(Me-amd)2": {"spin": "quartet", "other_spins_over_it_kJ_mol": {"doublet": {"ωB97M-V": 30.2, "PW6B95-D3(BJ)": 22.3, "PBE0-D3(BJ)": 30.6, "r²SCAN-D4": 2.8}}, "reacting_bonds": ["Co–N 2.03 Å, order 0.54; summed over that group's 2 donor atoms, 1.08"], "charges_e": ["Co +0.37"], "dipole_D": 0.03, "symmetry_number": 4}, "HI": {"spin": "singlet", "reacting_bonds": ["H–I 1.61 Å, order 0.99"], "dipole_D": 0.51, "symmetry_number": 1}, "Co(Me-amd)I": {"spin": "quartet", "reacting_bonds": ["Co–I 2.46 Å, order 1.07"], "charges_e": ["Co +0.34"], "dipole_D": 6.53, "symmetry_number": 2}, "HMe-amd": {"spin": "singlet", "reacting_bonds": ["H–N 1.00 Å, order 0.97"], "dipole_D": 2.53, "symmetry_number": 1}}, "reaction_enthalpy_at_298_K_kJ_mol": {"ωB97M-V": -54.2, "PW6B95-D3(BJ)": -56.3, "PBE0-D3(BJ)": -58.3, "r²SCAN-D4": -55.9, "range": "4.1 kJ/mol, 7% of their mean size", "signs": "agree"}, "of_which_zero_point_kJ_mol": 17.7, "reaction_entropy_at_298_K_J_mol_K": 43.5, "ωB97M-V_reaction_free_energy_at_1_bar_kJ_mol": {"100 °C": -71.1, "200 °C": -76.2, "300 °C": -81.2, "400 °C": -86.3}, "paths": [{"whole_spin": "quartet", "tries": 248, "path": "The lowest that one search found. A lower one may exist.", "another_search": "Those tries were in two searches, of which the other gave a path that DFT didn't confirm whole.", "stages": [{"no_barrier": "On the potential the free reactants can fall together into the products' complex with no barrier. ωB97X-D3(BJ) single points at 20 places on that approach, from +4 to -211 kJ/mol over those molecules in their lowest spins, show none over 4 kJ/mol, though one between two of them wouldn't show, and that functional and basis tend to bind more than ωB97M-V does."}], "lowest_complexes_found": [{"what": "the products' complex", "enthalpy_over_the_free_reactants_at_298_K_kJ_mol": {"ωB97M-V": -172.6, "PW6B95-D3(BJ)": -171.2, "PBE0-D3(BJ)": -182.0, "r²SCAN-D4": -174.8, "range": "10.8 kJ/mol, 6% of their mean size", "signs": "agree"}, "entropy_at_298_K_J_mol_K": -139.9, "parting": ["Co–N 2.03 Å, order 0.51; summed over that group's 2 donor atoms, 0.53", "H–I 2.52 Å, order 0.16"], "forming": ["Co–I 2.57 Å, order 0.76", "H–N 1.02 Å, order 0.91"], "charge_on_the_first_reactants_atoms_e": 0.24, "spin_on_them": 2.91}]}], "rates": {"no_saddle": "The methods enter only by the reaction's free energy, so their agreement says nothing of the rate's error.", "°C": [100, 200, 300, 400], "log10_rate_constant_cm3_per_molecule_and_s": {"hard spheres": [-9.6, -9.6, -9.5, -9.5]}, "ωB97M-V_log10_chance_per_collision": [0.0, 0.0, 0.0, 0.0], "ωB97M-V_limited_at_300_°C_by": "the reactants' meeting, so this is only a ceiling, and the need to line up can make the real rate far lower"}, "run_times": ["search over shapes, conformers and spins, with the learned potential OrbMol-v2 (31 atoms): 229 s on 16 vCPUs (AMD EPYC).", "ωB97X-D3(BJ) relaxations and vibrations, and single points in four functionals, in PySCF (31 atoms): 16,410 s on 16 vCPUs (AMD EPYC).", "search over shapes, conformers and spins, with the learned potential OrbMol-v2, 3 runs (2 to 17 atoms): 7 to 58 s each on 4 vCPUs (AMD EPYC, Intel Xeon).", "ωB97X-D3(BJ) relaxations and vibrations, and single points in four functionals, in PySCF (2 atoms): 11 s on 4 vCPUs (AMD EPYC).", "ωB97X-D3(BJ) relaxations and vibrations, and single points in four functionals, in PySCF, 2 runs (16 to 17 atoms): 518 to 8,886 s each on 8 vCPUs (AMD EPYC, Intel Xeon).", "search for a reaction's path, with the learned potential OrbMol-v2, 2 runs (33 atoms): 2,013 to 2,768 s each on 16 vCPUs (AMD EPYC).", "ωB97X-D3(BJ) saddle search and vibrations, and single points in four functionals, in PySCF (33 atoms): 31,228 s on 16 vCPUs (AMD EPYC).", "ωB97X-D3(BJ) relaxation of a complex, its vibrations, and single points in four functionals, in PySCF, 2 runs (33 atoms): 19,114 to 24,026 s each on 16 vCPUs (AMD EPYC).", "ωB97X-D3(BJ) single points along a path, in PySCF (33 atoms): 7,164 s on 16 vCPUs (AMD EPYC)."]}